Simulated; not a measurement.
{"formula": "MgZr5Rh6", "space_group": "Immm", "property": "Bader charges", "method": {"name": "r²SCAN, with Bader's analysis of the density", "program": "our DFT code", "known_error": "In our tests on over 100 crystals, our DFT code's and VASP's mean charges of an element differed by 0.01 e in the median, and by about 0.3 e at most, in perchlorates, where our DFT code's match a calculation with all the electrons."}, "notes": ["Sites are numbered by element in the order of the structure's list, and are given only where an element's atoms differ by 0.05 e or more.", "A Bader charge is not an oxidation state: in a salt it's usually smaller, and in an alloy it also counts how the atoms share the space.", "Our own script averages the atoms' charges, and gives any maximum of the density on a bond between two like atoms of a non-metal or metalloid to those atoms.", "Electrons between the atoms, as in an electride, count as an atom's unless the density has a maximum there."], "values": {"mean_charges_e": {"Mg": 1.57, "Zr": 1.61, "Rh": -1.61}, "charges_of_unlike_sites_e": {"Rh1": -1.68, "Rh2": -1.57}, "mean_basin_volumes_Å3": {"Mg": 5.7, "Zr": 13.3, "Rh": 22.6}}, "structure": {"cell": {"a": 4.669, "b": 6.326, "c": 14.051}, "sites": [["Mg", "2a", 0, 0, 0], ["Zr", "2d", 0.5, 0, 0.5], ["Zr", "4i", 0, 0, 0.3336], ["Zr", "4j", 0.5, 0, 0.1597], ["Rh", "4h", 0, 0.2422, 0.5], ["Rh", "8l", 0, 0.2537, 0.171]], "relaxed_in": "r²SCAN", "starting_structure": "a guess, made by putting other elements into a known structure and scaling its cell"}, "ground_state": {"method": "r²SCAN", "program": "our DFT code", "energy_above_hull_meV_per_atom": 54, "magnetic_order": "none"}, "run_times": {"this_property": ["Our DFT code, r²SCAN single point with Bader charges (12 atoms, 480 k-points): 17 s on 16 vCPUs (Intel Xeon)."]}}